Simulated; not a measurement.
{"property": "segregation of a dopant, solute or vacancy to a planar fault", "host": "Cu", "host_structure": "fcc", "fault": "top of the slip by 1/6[1 1 -2] on (1 1 1)", "guest": "Ir on a site of Cu", "series": ["Guests on sites of Cu at the top of the slip by 1/6[1 1 -2] on (1 1 1) in fcc Cu"], "definition": "A segregation energy is that of the cell with the guest at a site, less that with it at the reference, 11.4 Å from the fault's middle. A negative one means that the fault binds the guest. The crystal has slipped by 0.53 of the vector, where its energy is highest, so a negative one lowers the barrier to slip.", "method": "r²SCAN, with plane waves and PAW, in a fixed periodic cell of 132 sites, in which the faults lie 23 Å apart and the guest 8.8 Å from its images. The learned potential PET-MAD, which knows no charge, relaxed 15 starts, with the guest or its neighbours pushed off each site. r²SCAN relaxed every atom, from each ideal site, keeping each start's symmetry, with each atomic plane's centre held sideways. The plane waves faded out smoothly about a cutoff of 570 eV, with Gaussian smearing of 0.2 eV, and energies are taken to zero width. It was relaxed on 4×4×1 k-points, and its energy is on 7×7×2. The DFT code's search for lower electronic states ran on each final structure, on the coarser mesh, and included magnetic ones. PBEsol and RPBE repeated the main sites as single points on r²SCAN's structures, at 360 and 360 eV. The structures were scaled by 0.997 for PBEsol and 1.027 for RPBE, which brings the pure host to that functional's own volume. There is no spin–orbit coupling, and no vibration or temperature. Neighbours are listed out to 3.08 Å, or to 1.22 times the nearest one's distance if that is more.", "known_errors": "These segregation energies haven't been checked against measurements. Wider or longer cells, or denser k-meshes, moved the energies of ten substitutional solutes in nonmagnetic elemental metals by 0.005 eV (5%) on average, and at most by 0.02. Larger cells weren't tried in compounds. A search with three times the starts and no symmetry changed one of 13 cases drawn at random, none of them an interstitial, by over 0.01 eV. That was Ni in TiN, by 0.06, which can leave its site in several directions. A metal's expansion is an estimate, corrected by the finer mesh's stress and a guessed stiffness, and can differ by 0.05 Å from its relaxed structure's.", "segregation_energy_on_the_site_nearest_the_fault's_middle_eV": {"r2SCAN": 0.007, "PBEsol": 0.007, "RPBE": 0.023}, "agreement": "A method is within 0.01 of zero, so the sign is unsure. They span 0.016, or 130% of their mean size.", "lowest_site_near_the_fault": {"height_ang": -5.19, "segregation_energy_eV": {"r2SCAN": -0.009, "PBEsol": -0.009, "RPBE": -0.007}}, "sites": [{"height_ang": -1.06, "segregation_energy_eV": {"r2SCAN": 0.007, "PBEsol": 0.007, "RPBE": 0.023}, "r2SCAN": {"without_the_guest": {"neighbours_ang": "2 Cu at 2.471, 9 Cu at 2.529, 1 Cu at 3.018, 1 Cu at 3.081", "bader_charge_e": 0.0}, "neighbours_ang": "2 Cu at 2.513, 2 Cu at 2.550, 4 Cu at 2.567, 3 Cu at 2.579, 1 Cu at 2.974, 1 Cu at 3.035", "move_off_the_site_ang": 0.03, "bader_charge_e": -0.67, "segregation_on_the_coarser_mesh_eV": -0.003}}, {"height_ang": -3.13, "segregation_energy_eV": {"r2SCAN": -0.001, "PBEsol": -0.001, "RPBE": 0.002}, "r2SCAN": {"without_the_guest": {"neighbours_ang": "12 Cu at 2.529", "bader_charge_e": 0.0}, "neighbours_ang": "6 Cu at 2.557, 5 Cu at 2.565, 1 Cu at 2.568", "move_off_the_site_ang": 0.0, "bader_charge_e": -0.67, "segregation_on_the_coarser_mesh_eV": 0.001}}, {"height_ang": -5.19, "segregation_energy_eV": {"r2SCAN": -0.009, "PBEsol": -0.009, "RPBE": -0.007}, "r2SCAN": {"without_the_guest": {"neighbours_ang": "12 Cu at 2.528", "bader_charge_e": 0.0}, "neighbours_ang": "6 Cu at 2.558, 6 Cu at 2.564", "move_off_the_site_ang": 0.0, "bader_charge_e": -0.68, "segregation_on_the_coarser_mesh_eV": -0.007}}, {"height_ang": -9.32, "segregation_energy_eV": {"r2SCAN": -0.001}, "r2SCAN": {"without_the_guest": {"neighbours_ang": "12 Cu at 2.528", "bader_charge_e": 0.0}, "neighbours_ang": "6 Cu at 2.558, 6 Cu at 2.564", "move_off_the_site_ang": 0.0, "bader_charge_e": -0.68, "segregation_on_the_coarser_mesh_eV": -0.004}}, {"height_ang": -11.39, "role": "the reference", "stands_at_eV": 0.0, "r2SCAN": {"without_the_guest": {"neighbours_ang": "12 Cu at 2.528", "bader_charge_e": 0.0}, "neighbours_ang": "6 Cu at 2.558, 6 Cu at 2.564", "move_off_the_site_ang": 0.0, "bader_charge_e": -0.68}}], "change_in_the_fault's_energy_for_each_percent_of_those_sites_mJ_per_m2": {"about": "It's an estimate for dilute guests spread at random, with no segregation. One part sums the energies on the 6 atomic planes of Cu nearest the fault, and is uncertain by about 0.9, from the reference alone. The other is from the fault's own stress, as each per cent changes the lattice by +0.108%, taken as alike along all axes.", "r2SCAN": 0.7, "its_parts": {"from_the_sites": -0.2, "from_the_lattice": 0.9}}, "relaxation_volume_at_the_reference_from_the_cell's_pressure_r2SCAN_ang3": 3.7, "clean_fault_r2SCAN": {"energy_mJ_per_m2": 187, "expansion_along_the_normal_ang": 0.06, "volume_for_each_site_ang3": 11.46}, "perfect_crystal_r2SCAN": {"space_group": "Fm-3m (225)", "unstrained_cell_to_which_the_indices_refer": {"a_ang": 3.576, "b_ang": 3.576, "c_ang": 3.576, "alpha": 90.0, "beta": 90.0, "gamma": 90.0}, "bulk_modulus_at_fixed_shape_and_sites_GPa": 162}, "structures_r2SCAN": {"about": "The atoms are those nearest the guest, in Å from it, with z along the fault's normal.", "cell_ang": [[7.585, -4.379, 0.0], [0.0, 8.759, 0.0], [-0.594, -0.343, 22.775]], "at_a_height_of_-1.06_ang": ["Ir 0.000 0.000 0.000", "Cu -0.613 1.140 2.153", "Cu 0.681 -1.101 2.153", "Cu 1.281 -2.205 -0.016", "Cu -1.270 2.212 -0.016", "Cu 1.283 2.223 -0.044", "Cu 2.566 0.000 -0.044", "Cu -1.291 -2.219 -0.038", "Cu -2.567 -0.008 -0.038", "Cu -1.275 -0.736 -2.116", "Cu 0.002 1.472 -2.119", "Cu 1.276 -0.735 -2.119", "Cu -1.841 -1.063 2.079", "Cu 1.919 1.108 2.074", "Cu 0.001 -2.919 -2.101", "Cu -2.527 1.460 -2.101", "Cu 2.531 1.461 -2.114", "Cu -0.589 -3.266 2.098", "Cu -3.123 1.123 2.098", "Cu 3.199 -1.074 2.098", "Cu 0.669 3.307 2.098", "Cu -0.596 -0.344 4.178", "Cu -1.866 3.321 2.104", "Cu 1.943 -3.276 2.104", "Cu 3.784 2.185 -0.038", "Cu 0.003 -4.373 -0.031", "Cu -3.785 2.189 -0.031", "Cu -1.261 3.652 -2.100", "Cu 2.532 -2.918 -2.100", "Cu 3.801 -0.734 -2.108"], "at_the_reference": ["Ir 0.000 0.000 0.000", "Cu 1.279 2.215 0.000", "Cu 2.558 0.000 0.000", "Cu -1.279 -2.215 0.000", "Cu 1.279 -2.215 0.000", "Cu -2.558 0.000 0.000", "Cu -1.279 2.215 0.000", "Cu -1.280 -0.739 -2.096", "Cu -1.280 0.739 2.096", "Cu 0.000 1.478 -2.096", "Cu 0.000 -1.478 2.096", "Cu 1.280 -0.739 -2.096", "Cu 1.280 0.739 2.096", "Cu -2.531 -1.461 2.074", "Cu 2.531 1.461 -2.074", "Cu 2.531 -1.461 2.074", "Cu 0.000 -2.923 -2.074", "Cu 0.000 2.923 2.074", "Cu -2.531 1.461 -2.074", "Cu 3.793 2.190 0.000", "Cu 0.000 4.379 0.000", "Cu 3.793 -2.190 0.000", "Cu 3.799 -0.732 -2.073", "Cu -2.533 2.923 2.073", "Cu -1.265 3.656 -2.073", "Cu -1.265 -3.656 2.073", "Cu 1.265 3.656 -2.073", "Cu 1.265 -3.656 2.073", "Cu 2.533 -2.923 -2.073", "Cu -3.799 0.732 2.073"]}, "run_times": ["r²SCAN relaxation of the perfect crystal, in the DFT code (1 atoms): 12 s on 8 vCPUs (AMD EPYC).", "r²SCAN single points of the perfect crystal, in the DFT code (11 atoms): 170 s on 8 vCPUs (AMD EPYC).", "r²SCAN relaxations and single points along a slip, in the DFT code, 2 runs (11 atoms): 108 to 1,056 s each on 16 vCPUs (AMD EPYC).", "a search of a guest's sites and forms on the learned potential PET-MAD (132 atoms): 46 s on 16 vCPUs (Intel Xeon).", "r²SCAN runs of the wide cell without a guest, in the DFT code, 2 runs (132 atoms): 85 to 477 s each on 16 vCPUs (AMD EPYC).", "r²SCAN relaxation and single point of a guest at one site, in the DFT code, 5 runs (132 atoms): 1,194 to 1,326 s each on 16 vCPUs (AMD EPYC).", "PBEsol search for the perfect crystal's volume, in the DFT code (1 atoms): 4 s on 8 vCPUs (AMD EPYC).", "PBEsol single points on r²SCAN's structures, in the DFT code, 4 runs (132 atoms): 429 to 539 s each on 16 vCPUs (AMD EPYC).", "RPBE search for the perfect crystal's volume, in the DFT code (1 atoms): 6 s on 8 vCPUs (AMD EPYC).", "RPBE single points on r²SCAN's structures, in the DFT code, 4 runs (132 atoms): 298 to 498 s each on 16 vCPUs (AMD EPYC)."]}